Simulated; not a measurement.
{"material": "Cmcm BaPd(010) on P-4m2 InGaSb₂(001) [zincblende (100)]", "family": "metals on semiconductors and insulators", "design": {"substrate": "InGaSb2", "film": "BaPd", "fit": 1}, "method": "One abrupt interface between two stoichiometric slabs in vacuum, at 0 K, with the film strained to the substrate. Indices are on the axes of each space group's standard setting. Each crystal was relaxed beforehand in r²SCAN+rVV10 in VASP. The learned potential PET-MAD ranked its faces and endings, and with D3 chose the arrangement, and but for magnetic metals and some other magnets set the film's thinning and inner displacements and each slab's far face, which DFT holds as they are. r²SCAN+rVV10 in our DFT code (PAW, 480 eV, dipole correction) relaxed up to 6 Å on each side of the interface, and the same atoms of each slab alone, for up to three pairs of endings. The values are those of the pair with the highest work of separation less the cost of its two cuts, which is the potential's less what the bare slabs gain in DFT. Band edges are those of the unstrained bulk crystals in HSE06, plus any spin–orbit shift from r²SCAN in VASP, lined up by the atoms' potentials in each slab's middle, and followed to the interface along any field there.", "check_against_measurements": {"summary": "The barriers were compared with published measurements on 249 pairs, whatever face was measured and with a pair's two barriers related by its measured gap, and were 0.45 eV off for electrons and 0.53 for holes (root mean square), with the largest misses on wide gaps. Their differences between two substrates under one metal beat predicting none, though for electrons only narrowly without the gaps of over 5 eV, but those between two metals on one substrate didn't: they were 0.44 eV off against 0.38, though 70% of those measured at 0.2 eV or more had the right sign. The works were compared with those of 62 pairs, mostly from liquid drops on ceramics or glass and then raised by 28% (the median by which the solid metals' calculated surface energies exceed their liquids' measured surface tensions), and were 0.76 J/m² too high on average, most of all on nitrides, SiC and diamond, and their differences were worse than predicting none (1.04 against 0.54 J/m²). The dipole is unchecked. Where two metals' barriers were calculated to differ by 0.65 eV or more, the measured difference was typically a third of that, so a ranking of metals is the calculation's, and may not hold in real contacts. The 25 electron barriers that were calculated at 0.6 eV or less, with 1.5 eV or more for holes, were 0.5 eV too low on average. About a fifth of the library was added after this comparison: most of its magnets, ordered alloys and semimetals, every crystal of over 24 atoms, and those with Pr, Nd or a noble gas. Eleven electron barriers with those metals, seven of them Cr's, were then 0.77 eV off, or 0.43 without Cr on BN, which was 2.2 eV too low. Three more were stopped unfinished.", "properties": {"electron barrier": {"bar": "missed, with an error in a change of substrate of 0.63 eV, against a bar of 0.40 and 1.31 for predicting no change", "least_change_taken_as_resolved": "0.65 eV"}, "hole barrier": {"bar": "missed, with an error in a change of substrate of 0.80 eV, against a bar of 0.40 and 1.71 for predicting no change", "least_change_taken_as_resolved": "0.8 eV"}}, "failed": {"a barrier's change between two metals on one substrate": "an error of 0.44 eV, against a bar of 0.40 and 0.38 for predicting no change", "work of separation": "an error in a change of 1.04 J/m², against a bar of 0.45 and 0.54 for predicting no change"}}, "warnings": ["Under this face, InGaSb₂'s ordered cell has planes with unlike shares of In and Ga, where a random alloy's are alike. So its bare levels and the values belong to this ordering and ending, and needn't be the alloy's.", "InGaSb₂ is a small ordered cell, which stands for a crystal whose mixed atoms are usually disordered. Its gap and band edges may differ from a random one's by a few tenths of an eV.", "Nothing tests how far the two crystals would react in time, or whether this interface could be grown. Other faces, endings or oxygen contents can give very different values."], "caution": "Some of these results are doubtful; see the notes after them.", "substrate": {"formula": "InGaSb2", "space_group": "P-4m2", "lattice_lengths_A": [4.445, 4.445, 6.388], "face": "(001)", "cells_in_the_ending": 2, "outer_planes_before_relaxing": "Ga, Sb₂ at 1.5 Å", "on_the_relaxed_bare_face": "each element's outermost atom lies at a depth of 0.0 Å for Sb, 0.0 Å for Ga and 1.8 Å for In", "hse06_gap_eV": 0.11, "r2scan_rvv10_gap_without_spin_orbit_coupling_eV": 0.06, "spin_orbit_coupling_included": true, "bare_ionisation_energy_eV": 4.37, "bare_electron_affinity_eV": 4.26}, "film": {"formula": "BaPd", "space_group": "Cmcm", "lattice_lengths_A": [4.395, 11.812, 4.611], "face": "(010)", "cells_in_the_ending": 1, "outer_planes_before_relaxing": "Ba, Pd at 0.8 Å, Pd at 2.5 Å", "on_the_relaxed_bare_face": "each element's outermost atom lies at a depth of 0.0 Å for Ba and 1.0 Å for Pd", "note": "The lattice lengths are the unstrained crystal's, and the bare levels the strained film's.", "bare_work_function_eV": 2.15}, "fit": "2 cells of BaPd(010) on 2 of InGaSb₂(001), with [101] along [110], in 39.5 Å² and 48 atoms; the film is strained by +1.1% and −3.6% in the plane and +2.1% along its normal", "values": {"electron_barrier_eV": 0.11, "hole_barrier_eV": -0.0, "work_of_separation_J_per_m2": 1.35, "shortest_distance_across_A": 2.45, "interface_dipole_eV": -2.22}, "standard_errors": {"electron_barrier_eV": 0.2, "hole_barrier_eV": 0.2, "interface_dipole_eV": 0.2}, "definitions": {"electron_barrier_eV": "The substrate's conduction edge less the Fermi level.", "hole_barrier_eV": "The Fermi level less the substrate's valence edge.", "work_of_separation_J_per_m2": "The energy to part the interface into two relaxed slabs, with the film still strained.", "shortest_distance_across_A": "The shortest distance between an atom of the substrate and one of the film.", "interface_dipole_eV": "How far joining raises the film's levels against the substrate's, from where a common vacuum level puts them.", "standard_errors": "Rough allowances for tied endings, a field in a slab, charge in r²SCAN's bands or a semimetal's gap on the k-mesh. They aren't statistical, and leave out the method's own error."}, "search": ["the learned potential PET-MAD, with D3's dispersion, relaxed 32 placings of 2 pairs of endings, and has a work of separation of 1.44 J/m² for this one", "InGaSb₂(001) is made neutral by a partly filled outer plane, and ends, before relaxing and in 2 cells of its face, in Ga, Sb₂ at 1.5 Å", "BaPd ends, before relaxing and in one cell of its face, in Ba, Pd at 0.8 Å, Pd at 2.5 Å", "InGaSb₂'s indices are on its ordered cell's axes, and its (001) is the (100) face of its parent zincblende"], "other_endings": ["in the same DFT with InGaSb₂ ending in In, Sb₂ at 1.7 Å, which ranks 0.09 J/m² behind: electron barrier 0.17 eV, hole barrier −0.05 eV, dipole −2.02 eV and work of separation 1.30 J/m², with a bare ionisation energy of 4.11 eV for InGaSb₂ and Pd–In nearest across (its joined cell's furthest atom, of In, moved 0.56 Å; less sure, for charge in r²SCAN's own bands, a negative barrier and a rearranged bare slab)"], "bonding": "shortest distance across 2.45 Å (Pd–Ga, the film's atom first); contacts within 1.17 times their covalent radii and 0.7 Å of both atoms' shortest: Pd–Ga 2.5 per nm² at 2.45 Å, Ba–Sb 10.1 per nm² at 3.51–3.52 Å", "structure": {"cell_A": [[4.445, 4.445, 0.0], [-4.445, 4.445, 0.0], [0.0, 0.0, 48.0]], "symbols": "Ga Sb Sb In In Sb Sb Ga Ga Sb Sb In In Sb Sb Ga Ga Sb Sb In In Sb Sb Ga Ga Sb Sb In In Sb Sb Ga Ba Pd Pd Ba Ba Pd Pd Ba Ba Pd Pd Ba Ba Pd Pd Ba", "substrate_atoms": 32, "positions_from_the_learned_potential_A": [[2.22, 2.22, 6.59], [2.22, 4.73, 6.6], [-2.22, 4.17, 6.59], [0.0, 0.0, 8.38], [-0.0, 4.45, 8.38], [-0.0, 6.67, 10.12], [0.01, 2.23, 10.11], [2.22, 2.22, 11.58], [-2.22, 2.22, 11.58], [2.22, 4.44, 13.07], [-2.22, 4.44, 13.07], [0.0, 0.0, 14.78], [0.0, 4.44, 14.78], [0.0, 6.67, 16.48], [0.0, 2.22, 16.48], [2.22, 2.22, 17.97], [-2.22, 2.22, 17.97], [2.22, 4.44, 19.46], [-2.22, 4.44, 19.46], [0.0, 0.0, 21.17], [0.0, 4.44, 21.17], [0.0, 6.67, 22.87], [0.0, 2.22, 22.87], [2.22, 2.22, 24.36], [-2.22, 2.22, 24.36], [2.23, 4.45, 25.83], [-2.22, 4.43, 25.83], [0.0, 8.89, 27.54], [0.01, 4.44, 27.55], [-0.24, 6.66, 29.29], [0.23, 2.22, 29.29], [-2.22, 2.23, 30.36], [-2.21, 6.67, 41.41], [-4.44, 4.44, 40.44], [0.02, 6.67, 38.85], [2.24, 4.44, 38.03], [0.02, 6.67, 35.42], [2.23, 4.58, 34.63], [-2.22, 6.67, 33.35], [0.01, 4.44, 31.96], [-2.21, 2.22, 41.41], [0.01, 4.44, 40.44], [0.02, 2.22, 38.85], [-2.21, 4.44, 38.03], [0.01, 2.22, 35.42], [-2.21, 4.3, 34.62], [2.23, 6.66, 32.83], [-4.44, 4.45, 31.97]], "relaxed_positions_A": [[2.22, 2.22, 6.59], [2.22, 4.73, 6.6], [-2.22, 4.17, 6.59], [0.0, 0.0, 8.38], [0.0, 4.45, 8.38], [-0.0, 6.67, 10.12], [0.01, 2.23, 10.11], [2.22, 2.22, 11.58], [-2.22, 2.22, 11.58], [2.22, 4.44, 13.07], [-2.22, 4.44, 13.07], [0.0, 0.0, 14.78], [0.0, 4.44, 14.78], [0.0, 6.67, 16.48], [0.0, 2.22, 16.48], [2.22, 2.22, 17.97], [-2.22, 2.22, 17.97], [2.22, 4.44, 19.46], [-2.22, 4.44, 19.46], [0.0, 0.0, 21.17], [0.0, 4.44, 21.17], [0.0, 6.67, 22.87], [0.0, 2.22, 22.87], [2.22, 2.22, 24.36], [-2.22, 2.22, 24.36], [2.22, 4.45, 25.84], [-2.22, 4.44, 25.84], [0.0, 8.89, 27.54], [-0.0, 4.44, 27.54], [-0.2, 6.67, 29.29], [0.19, 2.22, 29.29], [-2.22, 2.22, 30.43], [-2.22, 6.67, 41.5], [-4.44, 4.44, 40.52], [0.01, 6.66, 38.94], [2.23, 4.44, 38.11], [-0.01, 6.67, 35.49], [2.23, 4.57, 34.64], [-2.22, 6.67, 33.33], [0.0, 4.44, 32.0], [-2.22, 2.22, 41.5], [0.0, 4.44, 40.52], [0.01, 2.22, 38.94], [-2.22, 4.44, 38.11], [0.02, 2.22, 35.49], [-2.21, 4.32, 34.63], [2.23, 6.66, 32.88], [-4.44, 4.45, 32.0]], "largest_force_eV_per_A": 0.024}, "notes_on_the_results": {"known_limit": "Against measurements of liquid metals on crystals with a gap, this method's works of separation did worse than predicting no change. They are those of ideal, clean faces, and can be many times the measured ones, above all on diamond, SiC and nitrides. ", "warnings": ["InGaSb₂'s bare levels, and so the dipole, are those of its partly filled plane, and may be far from a real surface's. So may the line-up, where the crystals hardly bond.", "r²SCAN inverts InGaSb₂'s bands, at least with spin–orbit coupling, so its shifts are those of its p and s levels at Γ, which were told apart once beforehand. Its edges are less sure for that.", "The Fermi level has reached r²SCAN's own conduction band, whose carriers hold it back, so the barriers are less sure. The edges are read just behind the relaxed atoms.", "A negative barrier's size isn't reliable, since the edges were corrected after the charge had settled, and the k-mesh misses the band's extremum. It means that there is little or no barrier, and that the other is about the gap.", "Alone, the slab of InGaSb₂ has rearranged, moving an atom of Ga by 1.4 Å. Its bare levels are that slab's, and the work is measured against it."]}, "run_times": ["structure search with the learned potential PET-MAD and D3 (48 atoms): 73 s on 16 vCPUs (Intel Xeon).", "r²SCAN+rVV10 potentials and edges of a bulk crystal in our DFT code (4 atoms): 4 s on 16 vCPUs (AMD EPYC).", "HSE06 band edges of a bulk crystal in our DFT code (4 atoms): 6 s on 16 vCPUs (AMD EPYC).", "r²SCAN+rVV10 relaxation of a slab in our DFT code, 3 runs (16 to 48 atoms): 75 to 1,137 s each on 16 vCPUs (Intel Xeon).", "r²SCAN+rVV10 single point of a slab in our DFT code, 3 runs (16 to 48 atoms): 159 to 605 s each on 16 vCPUs (Intel Xeon).", "r²SCAN+rVV10 relaxation of a slab in our DFT code, 2 runs (32 atoms): 73 to 130 s each on 16 vCPUs (Intel Xeon).", "r²SCAN+rVV10 single point of a slab in our DFT code, 2 runs (32 atoms): 48 to 78 s each on 16 vCPUs (Intel Xeon)."]}